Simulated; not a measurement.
{"property": "local vibrational modes of a defect", "host": "wurtzite AlN", "formula": "AlN", "defect": "C on a site of N paired with S on a site of N", "symbol": "C_N–S_N", "charge": "0", "space_group_of_the_host": "P6_3mc", "series": ["Local modes of C on a site of N paired with another defect, in wurtzite AlN", "Local modes of C_N–S_N in wurtzite AlN, by charge", "Local modes of C_N–S_N(0) across hosts"], "method": "Every value is calculated by DFT, and not measured, in the plane-wave PAW program VASP 6.6.1, and is in the meta-GGA r²SCAN unless it's under another method's name. The cell has 72 sites, on the lattice of r²SCAN in our DFT code, with one mean-value k-point, a cutoff of 500 eV and the PAW files Al, C_GW_new, N_GW_new and S_GW. Each run began with a rough one in PBEsol. The form and spin that it starts from were the lowest at this charge in HSE06, in a search of many sites, shapes and spins in our DFT code, on an earlier build, in which this charge is stable for some Fermi levels. That leaves out states whose carrier spreads into the host's bands. Such a search misses a lower form in about 4% of cases. r²SCAN relaxed that start, and moved the light atom (C#1) by ±0.02 Å along three axes. The other force constants began as the perfect supercell's in r²SCAN, with guessed springs for new bonds. Those that a local mode needs were then calculated, by further moves along it, until at least 95% of it lay along calculated moves. That analysis is by our own code. To compare methods, the screened hybrid HSE06 and the GGAs PBEsol and RPBE were each set to relax the defect in that cell, and to move one light atom there along its stiffest axis. All keep that one lattice. Each method's own would change its values. There is no dispersion term, spin–orbit coupling, temperature or zero-point expansion of the lattice.", "lab_check": "For modes of heavier atoms, r²SCAN passed a check against 45 measured lines in semiconductors, with none in an oxide. It found no mode for one. Its harmonic values of the rest were 2.0% off on average and 9% at worst, and its changes between defects in one host were 8% off, with the right sign in 269 of the 270 that were over 3%. HSE06 was about 2% off, and PBEsol and RPBE 3 to 4% too low. Over both H and heavier atoms, 45 isotope shifts were 4.6% off. Most of the measured lines were read in abstracts, reviews and tables, and no mode in a gap of the host's bands was among them.", "known_error": "In 95 defects in oxides, nitrides and other crystals with wide gaps, a cell of about twice this size changed local modes by 0.5% on average and 2.6% at most, but for one that relaxed otherwise. A 2×2×2 k-mesh changed those of about 120 defects by 0.2% on average and 3% at most. Harder PAW files at 950 eV changed 115 defects' modes by 0.5% on average and 7% at most. Moving every atom changed three defects' by at most 0.2%. A mode near a band's edge can count as local in one cell and not in another, and one can be missed if it's weakly localised, above all in a gap, or if it lies mostly on a displaced neighbour. Under 1,000 cm⁻¹ HSE06's values, which come from its forces, are now and then rough. ", "definitions": "A local mode here lies outside the perfect crystal's phonon bands (over 1% above their top, or in a gap and 2.5% clear of them), and has at least 30% of its kinetic energy on the light atoms and their neighbours. The defect's other atoms may have modes of their own, which are given apart, and only where they were calculated and lie over 2% above the bands. The point group is that of the atoms within about 3 Å of the defect, to 0.05 Å. Modes that it makes degenerate are given as one, at their mean, since the cell's shape and its k-points can split them, and can lower the point group too. Wavenumbers are harmonic unless they're called anharmonic, and are for each element's commonest isotope. Whether a mode shows in infrared absorption or Raman scattering isn't calculated. A light atom's force constants and own wavenumbers are with every other atom held, along its three principal axes, and aren't lines of a spectrum. Its quartiles are those of the wavenumbers among which its kinetic energy along that axis is shared once all atoms move. Inside the host's bands these are rough, since they rest mostly on the perfect crystal's force constants, and are no sharp lines. A small v is a vacancy.", "structure_in_r²SCAN": {"shape": "One C lies on a 4-fold site of N, with 4 Al at 1.89 to 1.90 Å. One S lies on a 4-fold site of N, with 4 Al at 2.20 to 2.26 Å. Those two atoms are 3.25 Å apart.", "point_group": "Cs", "atoms_Å": {"C#1": "0.000 0.000 0.000", "Al#2": "-0.217 -0.127 -1.869", "Al#3": "1.585 0.913 0.495", "Al#4": "0.027 -1.827 0.503", "Al#5": "-1.575 0.925 0.508", "S#6": "1.573 0.905 -2.700"}, "largest_force_left_eV/Å": 0.007}, "electrons_in_r²SCAN": {"net_spin_μB": 0, "least_gap_within_one_spin_at_the_k_point_eV": 4.8, "energies_of_other_net_spins_above_it_unrelaxed_eV": {"2 μB": 4.96}}, "top_of_the_host's_phonon_bands_in_r²SCAN": "898 cm⁻¹, from the force constants of a perfect cell of 160 sites. Those lack the long-range field of the longest longitudinal optical waves, which may lie higher, or in a gap. Without that field a gap among the optical bands can also close, and a mode in it then isn't listed.", "local_modes": "In r²SCAN none was found about C#1, whose motion is shared among the host's own modes, or only weakly localised.", "light_atoms_in_r²SCAN": [{"atom": "C#1", "neighbours_Å": {"Al#2": 1.886, "Al#3": 1.895, "Al#4": 1.895, "Al#5": 1.896}, "principal_axes": [{"axis": "0.83 0.32 0.46", "force_constant_eV/Å²": 27.1, "own_wavenumber_cm⁻¹": 784, "quartiles_cm⁻¹": [790, 880, 890]}, {"axis": "0.39 -0.92 -0.07", "force_constant_eV/Å²": 26.8, "own_wavenumber_cm⁻¹": 779, "quartiles_cm⁻¹": [800, 860, 880]}, {"axis": "-0.40 -0.24 0.88", "force_constant_eV/Å²": 22.8, "own_wavenumber_cm⁻¹": 719, "quartiles_cm⁻¹": [680, 780, 850]}]}], "own_wavenumber_of_C#1_along_its_stiffest_axis": {"by_method_cm⁻¹": {"r²SCAN": 784, "HSE06": 782, "PBEsol": 767, "RPBE": 776}, "methods'_range_as_%_of_their_mean": 2.2}, "bonds_by_method_Å": {"mean from C#1 to Al#2, Al#3, Al#4 and Al#5": {"r²SCAN": 1.893, "HSE06": 1.894, "PBEsol": 1.897, "RPBE": 1.894}}, "host_crystal": {"primitive_cell_Å": ["3.1071 0.0000 0.0000", "-1.5536 2.6908 0.0000", "0.0000 0.0000 4.9789"], "supercell_matrices": {"72 sites": [[-3, -1, -1], [3, 1, -1], [0, -3, 1]]}}, "run_times": ["r²SCAN relaxation, force constants and local modes, in VASP, in the small cell (72 atoms): 1,833 s on 16 vCPUs (AMD EPYC).", "HSE06 relaxation and displacements, in VASP, in the small cell (72 atoms): 400 s on 16 vCPUs (AMD EPYC).", "PBEsol relaxation and displacements, in VASP, in the small cell (72 atoms): 112 s on 16 vCPUs (AMD EPYC).", "RPBE relaxation and displacements, in VASP, in the small cell (72 atoms): 139 s on 16 vCPUs (AMD EPYC).", "r²SCAN single point at another spin, in VASP, in the small cell (72 atoms): 76 s on 16 vCPUs (AMD EPYC)."]}